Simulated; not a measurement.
{"subject": "Segregation of Ar to the Σ5 (210)[001] symmetric tilt boundary of Mo (bcc)", "series": ["Guests at the Σ5 (210)[001] symmetric tilt boundary of Mo (bcc), in which the guest changes", "Ar at the grain boundaries of Mo (bcc), in which the boundary changes", "Ar at the Σ5 (210)[001] symmetric tilt boundary of bcc metals, in which the host changes"], "method": "Plane-wave PAW r²SCAN, at a cutoff of 450 eV, with no spin–orbit coupling, zero-point energy or entropy. The periodic cell has 146 sites and one guest for every 0.89 nm² of the boundary, 7.0 Å from its images. Its size is fixed, and its second boundary, whose atoms are held, is 13.1 Å away. The learned potential PET-MAD proposed forms at the boundary from 94 starts. r²SCAN relaxed 9 of those forms, mostly the likeliest to be lowest. The perfect crystal, in a cell of 128 sites, was searched likewise. The starts had the guest both on sites and in holes, and an atom that it replaces goes to the perfect crystal. A guest beside a vacancy wasn't tried, and a large one may lie lower there. Relaxations ran to 0.015 eV/Å, looser than the program's default, on 4 k-points with a Gaussian smearing of 0.25 eV. Each energy is a single point on 24 k-points, at a smearing of 0.15 eV, with a search for lower electronic states, extrapolated to no smearing. In those the program solves a few k-points and interpolates to the rest, which isn't its default, and the search's trials take a coarser mesh. The other cells' meshes are about as dense. The other methods are such single points on r²SCAN's lowest structures, scaled to their own volume of Mo: PBEsol (330 eV, lengths × 0.9932) and RPBE (330 eV, lengths × 1.008). Neighbours are an element's atoms up to 1.25 times as far as its nearest. A segregation energy is a form's energy less that of the guest's lowest form in the perfect crystal, so a negative one means that the boundary binds it. Whether the guest would dissolve or precipitate isn't tested.", "known_errors": "In our tests on 14 cases in metals, twice the area moved the lowest segregation energy by 0.04 eV on average (6% of the mean size, and at most 0.20 eV), and the change in the work of separation by 0.05 eV on average (5% of the mean size, and at most 0.39 eV). Harder searches on other potentials found a form over 0.05 eV lower, in the bulk or at the boundary, in none of 40 random cases, and on the faces in 1 of 40.", "lab_check": "This sort missed its lab check, of segregation energies in metals. Differences between guests' enthalpies in one metal were off by 0.43 eV, or 139% of their measured size. The median of three of our higher-energy boundaries stood for a polycrystal. Ours is the lowest site's energy at 0 K, while a measurement is made hot, and averages over many sites.", "clean_boundary": {"method": "r²SCAN", "crystal": "bcc", "sigma": 5, "disorientation_deg": 36.87, "energy_J_m2": 2.16, "excess_volume_A": 0.24, "work_of_separation_J_m2": 4.6, "roomiest_hole_radius_A": 2.07, "roomiest_hole_radius_in_the_bulk_A": 1.76, "repeat_in_coincidence_cells": 4, "found_by": "A search of 8,089 trials on interatomic potentials, ranked by the learned PET-MAD, varied the grains' slide, the boundary's number of atoms and its repeat, at the crystal's composition. r²SCAN relaxed the lowest candidates, and this is the lowest of those that ended soundly, or the simplest that ties with it. Another form lies within 3% of its energy."}, "in_the_perfect_crystal": [{"form": "in place of Mo", "r²SCAN": {"site_without_the_guest": {"neighbours": "14 Mo at a mean 2.91 Å", "Voronoi_volume_A3": 15.6}, "guest_to_neighbours_A": {"Mo": [2.77, 2.77, 2.77, 2.77, 2.78, 2.78, 2.78, 2.78, 3.2, 3.2, 3.2, 3.2, 3.2, 3.2]}, "guest_Voronoi_volume_A3": 16.4, "largest_move_of_the_host_A": 0.05, "guest_Bader_charge_e": -0.3}}], "at_the_boundary": [{"form": "in place of Mo, on the plane", "such_places_per_nm2": 1.13, "r²SCAN": {"site_without_the_guest": {"neighbours": "8 Mo at a mean 2.70 Å", "Voronoi_volume_A3": 16.4}, "guest_off_that_site_A": 0.55, "guest_to_neighbours_A": {"Mo": [2.61, 2.61, 2.61, 2.62, 2.65, 2.66]}, "guest_Voronoi_volume_A3": 17.8, "largest_move_of_the_host_A": 0.24, "guest_Bader_charge_e": -0.28, "segregation_energy_eV": -2.25}}, {"form": "in place of Mo, on the plane", "such_places_per_nm2": 2.25, "r²SCAN": {"site_without_the_guest": {"neighbours": "9 Mo at a mean 2.73 Å", "Voronoi_volume_A3": 15.8}, "guest_off_that_site_A": 0.92, "guest_to_neighbours_A": {"Mo": [2.6, 2.6, 2.62, 2.63, 2.63, 2.68]}, "guest_Voronoi_volume_A3": 17.8, "largest_move_of_the_host_A": 0.76, "guest_Bader_charge_e": -0.28, "segregation_energy_eV": -2.23}}, {"form": "in place of Mo, on the plane", "such_places_per_nm2": 2.25, "r²SCAN": {"site_without_the_guest": {"neighbours": "9 Mo at a mean 2.75 Å", "Voronoi_volume_A3": 16.4}, "guest_off_that_site_A": 0.66, "guest_to_neighbours_A": {"Mo": [2.58, 2.61, 2.61, 2.62, 2.65, 2.72]}, "guest_Voronoi_volume_A3": 17.9, "largest_move_of_the_host_A": 0.38, "guest_Bader_charge_e": -0.28, "segregation_energy_eV": -2.21}}, {"form": "in place of Mo, 1.0 Å from the plane (the roomiest site)", "such_places_per_nm2": 2.25, "r²SCAN": {"site_without_the_guest": {"neighbours": "15 Mo at a mean 3.06 Å", "Voronoi_volume_A3": 18.1}, "guest_off_that_site_A": 0.64, "guest_to_neighbours_A": {"Mo": [2.67, 2.7, 2.84, 3.01, 3.05, 3.07, 3.2, 3.25, 3.27]}, "guest_Voronoi_volume_A3": 20.3, "largest_move_of_the_host_A": 0.3, "guest_Bader_charge_e": -0.21, "segregation_energy_eV": -1.9}}, {"form": "in place of Mo, 1.0 Å from the plane", "such_places_per_nm2": 2.25, "r²SCAN": {"site_without_the_guest": {"neighbours": "14 Mo at a mean 3.03 Å", "Voronoi_volume_A3": 17.8}, "guest_off_that_site_A": 0.69, "guest_to_neighbours_A": {"Mo": [2.67, 2.7, 2.83, 3.0, 3.08, 3.09, 3.22, 3.25, 3.26]}, "guest_Voronoi_volume_A3": 20.3, "largest_move_of_the_host_A": 0.56, "guest_Bader_charge_e": -0.21, "segregation_energy_eV": -1.86}}, {"form": "in place of Mo, 1.0 Å from the plane", "such_places_per_nm2": 2.25, "r²SCAN": {"site_without_the_guest": {"neighbours": "14 Mo at a mean 3.02 Å", "Voronoi_volume_A3": 17.6}, "guest_off_that_site_A": 0.7, "guest_to_neighbours_A": {"Mo": [2.68, 2.7, 2.88, 2.99, 3.05, 3.09, 3.18, 3.23, 3.29, 3.33, 3.34]}, "guest_Voronoi_volume_A3": 20.3, "largest_move_of_the_host_A": 0.76, "guest_Bader_charge_e": -0.21, "segregation_energy_eV": -1.84}}, {"form": "in place of Mo, 2.1 Å from the plane (the tightest site)", "such_places_per_nm2": 2.25, "r²SCAN": {"site_without_the_guest": {"neighbours": "13 Mo at a mean 2.85 Å", "Voronoi_volume_A3": 15.2}, "guest_off_that_site_A": 0.64, "guest_to_neighbours_A": {"Mo": [2.51, 2.53, 2.63, 2.64, 2.84, 2.85, 2.88]}, "guest_Voronoi_volume_A3": 16.9, "largest_move_of_the_host_A": 0.39, "guest_Bader_charge_e": -0.29, "segregation_energy_eV": -0.99}}], "lowest_form": {"segregation_energy_eV": {"r²SCAN": -2.25, "PBEsol": -1.79, "RPBE": -1.88}, "agreement": "The methods agree on the sign. In r²SCAN, PBEsol and RPBE the boundary binds the guest. They span 0.46 eV, or 20% of the largest."}, "cohesion": {"method": "The cell is parted at the weakest cut that was found for the clean boundary (others may be as weak) by 13 Å of vacuum, with a dipole correction, and relaxed. The change in the work of separation is the guest's energy on the faces less that in its lowest form at the boundary (Rice and Wang's measure), so a positive one strengthens it and a negative one embrittles it. This is ideal brittle parting, with no plasticity, and it matters only as far as the guest gathers there. r²SCAN relaxed 10 of the potential's forms on the faces.", "lab_check": "This sort passed its lab check, of the sign of a guest's effect on cohesion in metals. Most of those measurements are loose, and the size of the change is unchecked.", "with_the_guest_in_its_lowest_form_on_or_just_under_either_face": {"form": "2.0 Å beyond the outermost plane of a face, with one Mo site left empty 2.8 Å away", "r²SCAN": {"site_without_the_guest": {"neighbours": "5 Mo at a mean 2.64 Å"}, "guest_off_that_site_A": 2.76, "guest_to_neighbours_A": {"Mo": [2.93]}, "largest_move_of_the_host_A": 0.15, "guest_Bader_charge_e": -0.02, "change_in_work_function_eV": -0.26, "segregation_energy_eV": -8.77}, "change_in_work_of_separation_eV_per_guest": {"r²SCAN": -6.51, "PBEsol": -6.27, "RPBE": -6.62}, "at_this_coverage": {"r²SCAN": {"J_m2": -1.17, "percent_of_the_clean_work": -25.5}}, "agreement": "The methods agree on the sign. In r²SCAN, PBEsol and RPBE it lowers the work of separation of the boundary. They span 0.35 eV, or 5% of the largest."}, "with_the_guest_left_where_that_cut_finds_it": {"form": "2.0 Å beyond the outermost plane of a face, with one Mo site left empty 2.8 Å away", "r²SCAN": {"site_without_the_guest": {"neighbours": "6 Mo at a mean 2.73 Å"}, "guest_off_that_site_A": 2.79, "guest_to_neighbours_A": {"Mo": [2.92]}, "largest_move_of_the_host_A": 0.18, "guest_Bader_charge_e": -0.02, "change_in_work_function_eV": -0.26, "segregation_energy_eV": -8.66}, "change_in_work_of_separation_eV_per_guest": {"r²SCAN": -6.41, "PBEsol": -6.17, "RPBE": -6.51}, "at_this_coverage": {"r²SCAN": {"J_m2": -1.16, "percent_of_the_clean_work": -25.1}}, "agreement": "The methods agree on the sign. In r²SCAN, PBEsol and RPBE it lowers the work of this parting, which isn't the easiest. They span 0.34 eV, or 5% of the largest."}}, "structure": {"about": "The lowest form at the boundary, relaxed in r²SCAN, in Å, from the guest outwards. The boundary is normal to z.", "cell": [[12.603, 0.0, 0.0], [0.0, 7.045, 0.0], [0.0, 0.0, 26.192]], "atoms": "Ar 0.00 0.00 0.00; Mo 0.76 -0.27 2.48; Mo -2.47 -0.76 -0.36; Mo 2.48 -0.76 0.35; Mo -0.74 -0.27 -2.49; Mo -0.88 1.89 1.63; Mo 0.89 1.89 -1.65; Mo 0.79 -3.13 1.04; Mo -0.78 -3.13 -1.06; Mo -2.35 1.86 -1.59; Mo 2.36 1.86 1.57; Mo -2.49 -0.28 2.32; Mo 2.51 -0.28 -2.33; Mo -0.82 -2.37 3.06; Mo 0.83 -2.37 -3.08; Mo -2.35 -3.04 1.02; Mo 2.36 -3.03 -1.04; Mo -3.96 1.74 1.39; Mo -0.83 0.43 4.45; Mo 2.33 -2.38 3.10; Mo -2.32 -2.38 -3.12; Mo 3.98 1.75 -1.41; Mo 0.84 0.43 -4.47; Mo 0.75 2.54 3.75; Mo -0.74 2.54 -3.77; Mo -3.88 -0.25 -2.47; Mo 3.89 -0.26 2.45; Mo 5.01 -0.62 0.09; Mo 2.32 0.44 4.47; Mo -5.02 -0.63 -0.12; Mo -2.31 0.44 -4.48; Mo -2.40 2.52 3.68; Mo -3.90 -3.08 -1.06; Mo 2.41 2.52 -3.70; Mo 3.91 -3.08 1.04; Mo 0.75 -1.69 5.19; Mo -0.74 -1.69 -5.20; Mo -4.00 -2.40 3.03; Mo 4.01 -2.40 -3.05; Mo -2.40 -1.70 5.13; Mo 2.42 -1.70 -5.14; Mo -3.97 0.43 4.40; Mo 3.90 2.53 3.74; Mo 3.99 0.44 -4.42; Mo -3.88 2.53 -3.76; Mo -5.51 1.80 -1.47; Mo 5.53 1.79 1.45; Mo -5.62 -0.27 2.37; Mo 5.63 -0.26 -2.39; Mo -5.56 -3.04 1.02; Mo 5.58 -3.04 -1.04; Mo -5.44 -2.40 -3.08; Mo 5.45 -2.40 3.07; Mo 0.75 1.14 6.57; Mo 3.90 -1.70 5.19; Mo -3.89 -1.70 -5.21; Mo -0.74 1.14 -6.58; Mo -0.82 3.25 5.84; Mo 0.83 3.25 -5.86; Mo -2.40 1.13 6.51; Mo 2.41 1.14 -6.53; Mo -5.46 0.44 -4.46; Mo 5.48 0.44 4.44; Mo 2.33 3.24 5.87; Mo -2.32 3.24 -5.89; Mo -5.55 2.52 3.70; Mo 5.56 2.52 -3.71; Mo -0.82 -0.97 7.26; Mo 0.83 -0.97 -7.28; Mo 2.34 -0.97 7.28; Mo -2.32 -0.97 -7.30; Mo 3.91 1.14 6.59; Mo -3.89 1.14 -6.60; Mo -5.56 -1.70 5.14; Mo -3.98 3.24 5.82; Mo 5.57 -1.70 -5.16; Mo 3.99 3.24 -5.84; Mo -3.97 -0.97 7.23; Mo 3.99 -0.97 -7.25; Mo 0.76 -3.08 7.96; Mo -0.75 -3.08 -7.98; Mo 5.48 3.24 5.85; Mo -5.47 3.24 -5.86; Mo -5.55 1.13 6.53; Mo 5.56 1.13 -6.55; Mo -2.40 -3.08 7.91; Mo 2.41 -3.07 -7.92; Mo -0.81 1.83 8.65; Mo 0.82 1.83 -8.67; Mo 5.49 -0.98 7.27; Mo -5.47 -0.98 -7.29; Mo 2.34 1.83 8.69; Mo -2.33 1.83 -8.71; Mo 3.91 -3.08 7.98; Mo -3.90 -3.08 -8.00; Mo 0.77 -0.25 9.40; Mo -0.75 -0.25 -9.41; Mo -2.39 -0.26 9.35; Mo 2.40 -0.26 -9.37; Mo -3.97 1.82 8.63; Mo 3.98 1.83 -8.65; Mo -5.55 -3.08 7.92; Mo 5.56 -3.08 -7.94; Mo 3.91 -0.25 9.43; Mo -3.90 -0.25 -9.44; Mo -0.82 -2.38 10.03; Mo 0.84 -2.38 -10.04; Mo 5.48 1.82 8.67; Mo -5.47 1.82 -8.68; Mo 2.34 -2.39 10.07; Mo -2.32 -2.39 -10.08; Mo -5.54 -0.26 9.37; Mo 5.56 -0.26 -9.38; Mo -3.94 -2.38 10.00; Mo 3.96 -2.38 -10.02; Mo 0.72 2.54 10.72; Mo -0.70 2.54 -10.74; Mo -2.39 2.52 10.61; Mo 2.40 2.52 -10.62; Mo -0.77 0.46 11.61; Mo 0.78 0.46 -11.63; Mo 5.51 -2.39 10.05; Mo -5.50 -2.39 -10.06; Mo 3.93 2.55 10.81; Mo -3.92 2.55 -10.83; Mo 2.38 0.53 11.68; Mo -2.36 0.53 -11.70; Mo 0.75 -1.73 12.05; Mo -0.74 -1.73 -12.07; Mo -5.51 2.53 10.64; Mo -3.97 0.43 11.58; Mo 5.53 2.52 -10.65; Mo 3.98 0.43 -11.60; Mo -2.38 -1.69 12.04; Mo 2.39 -1.69 -12.06; Mo 3.95 -1.76 12.08; Mo -3.93 -1.76 -12.09; Mo 5.47 0.49 11.65; Mo -5.46 0.49 -11.67; Mo -1.24 2.90 12.96; Mo 1.26 2.90 -12.97; Mo -5.49 -1.73 12.05; Mo 5.50 -1.73 -12.06; Mo -3.81 2.90 12.80; Mo 3.82 2.90 -12.81; Mo -6.30 2.81 13.09"}, "run_times": ["relaxations with the learned potential PET-MAD, which propose the guest's sites, 3 runs (128 to 146 atoms): 139 to 499 s each on 16 vCPUs (AMD EPYC).", "r²SCAN relaxation, 20 runs (128 to 147 atoms): 177 to 3,918 s each on 8 vCPUs (AMD EPYC, AMD EPYC 9755, Intel Xeon).", "r²SCAN single point, with a search for lower electronic states, in the DFT code (128 atoms): 340 s on 16 vCPUs (AMD EPYC).", "r²SCAN single point, with a search for lower electronic states, in the DFT code, 12 runs (128 to 147 atoms): 34 to 79 s each on one H100.", "PBEsol stresses of the perfect crystal, for its lattice, in the DFT code (1 atoms): 5 s on 16 vCPUs (AMD EPYC).", "PBEsol single point, with a search for lower electronic states, in the DFT code (128 atoms): 483 s on 16 vCPUs (Intel Xeon Platinum 8488C).", "PBEsol single point, with a search for lower electronic states, in the DFT code, 3 runs (128 to 146 atoms): 21 to 42 s each on one H200.", "RPBE stresses of the perfect crystal, for its lattice, in the DFT code (1 atoms): 4 s on 16 vCPUs (AMD EPYC).", "RPBE single point, with a search for lower electronic states, in the DFT code (128 atoms): 163 s on 16 vCPUs (AMD EPYC).", "RPBE single point, with a search for lower electronic states, in the DFT code, 4 runs (128 to 146 atoms): 17 to 34 s each on one H100.", "r²SCAN single point, with a search for lower electronic states, in the DFT code (146 atoms): 43 s on one H200.", "PBEsol single point, with a search for lower electronic states, in the DFT code, 3 runs (146 atoms): 25 to 38 s each on one H100.", "RPBE single point, with a search for lower electronic states, in the DFT code, 2 runs (146 atoms): 21 to 38 s each on one H200.", "r²SCAN relaxation (146 atoms): 13 s on one H200.", "r²SCAN relaxation, 11 runs (146 to 147 atoms): 22 to 53 s each on one H100."]}